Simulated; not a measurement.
{"material": "F-43m ScAuSn(110) on Pnma Sb₂Se₃(100)", "family": "junctions of semiconductors and insulators", "design": {"substrate": "Sb2Se3", "film": "ScAuSn", "fit": 1}, "method": "One abrupt interface between two stoichiometric slabs in vacuum, at 0 K, with the film strained to the substrate. Indices are on the axes of each space group's standard setting. Each crystal was relaxed beforehand in r²SCAN+rVV10 in VASP. The learned potential PET-MAD ranked its faces and endings, and with D3 chose the arrangement, and but for magnetic metals and some other magnets set the film's thinning and inner displacements and each slab's far face, which DFT holds as they are. r²SCAN+rVV10 in our DFT code (PAW, 480 eV, dipole correction) relaxed up to 6 Å on each side of the interface, and the same atoms of each slab alone, for up to three pairs of endings. The values are those of the pair with the highest work of separation less the cost of its two cuts, which is the potential's less what the bare slabs gain in DFT. Band edges are those of the unstrained bulk crystals in HSE06, plus any spin–orbit shift from r²SCAN in VASP, lined up by the atoms' potentials in each slab's middle, and followed to the interface along any field there.", "check_against_measurements": {"summary": "The valence offsets were compared with published measurements on 103 pairs, whatever face was measured, and the conduction offsets on 40, many of them derived from measured gaps. They were 0.91 and 0.93 eV off (root mean square). Half of the valence offsets were within 0.38 eV, but 19 missed by over 1 eV, and the worst by 3.9 eV. Sorted afterwards, those with a face that is said to be made neutral by a partly filled plane, or with a warning of a field, did no better than predicting no change, and those with a gap of over 6 eV were about 1.2 eV off. The work and the dipole are unchecked. About a fifth of the library was added after this comparison: most of its magnets, ordered alloys and semimetals, every crystal of over 24 atoms, and those with Pr, Nd or a noble gas.", "properties": {"valence offset": {"bar": "missed, with a mean error in a change of 0.92 eV, against a bar of 0.35 and 1.76 for predicting no change", "least_change_taken_as_resolved": "0.95 eV"}, "conduction offset": {"bar": "missed, with a mean error in a change of 0.70 eV, against a bar of 0.35 and 1.42 for predicting no change", "least_change_taken_as_resolved": "0.95 eV"}}}, "warnings": ["Nothing tests whether the two crystals would react, or whether this interface could be grown. Other faces, endings or oxygen contents can give very different values."], "caution": "Some of these results are doubtful; see the notes after them.", "substrate": {"formula": "Sb2Se3", "space_group": "Pnma", "lattice_lengths_A": [11.993, 3.991, 11.636], "face": "(100)", "cells_in_the_ending": 1, "outer_planes_before_relaxing": "Se, SbSe at 0.9 Å, SbSe at 2.0 Å, SbSe at 3.0 Å", "hse06_gap_eV": 1.34, "r2scan_rvv10_gap_without_spin_orbit_coupling_eV": 1.12, "spin_orbit_coupling_included": true, "bare_ionisation_energy_eV": 5.47, "bare_electron_affinity_eV": 4.13}, "film": {"formula": "ScAuSn", "space_group": "F-43m", "lattice_lengths_A": [6.45, 6.45, 6.45], "face": "(110)", "cells_in_the_ending": 1, "outer_planes_before_relaxing": "ScAuSn, ScAuSn at 2.3 Å", "note": "The lattice lengths are the unstrained crystal's, and the bare levels the strained film's.", "hse06_gap_eV": 0.16, "r2scan_rvv10_gap_without_spin_orbit_coupling_eV": 0.22, "spin_orbit_coupling_included": true, "bare_ionisation_energy_eV": 4.19, "bare_electron_affinity_eV": 4.03}, "fit": "3 cells of ScAuSn(110) on 2 of Sb₂Se₃(100), with [1-1-2] along [010], in 92.9 Å² and 170 atoms; the film is strained by +4.2% and +1.1% in the plane and −1.7% along its normal", "values": {"valence_offset_eV": 0.88, "conduction_offset_eV": -0.31, "work_of_separation_J_per_m2": 1.27, "shortest_distance_across_A": 2.6, "interface_dipole_eV": -0.41, "alignment": "straddling (type I), with the lower conduction edge in ScAuSn and the higher valence edge in ScAuSn"}, "standard_errors": {}, "definitions": {"valence_offset_eV": "The film's valence edge less the substrate's.", "conduction_offset_eV": "The film's conduction edge less the substrate's.", "work_of_separation_J_per_m2": "The energy to part the interface into two relaxed slabs, with the film still strained.", "shortest_distance_across_A": "The shortest distance between an atom of the substrate and one of the film.", "interface_dipole_eV": "How far joining raises the film's levels against the substrate's, from where a common vacuum level puts them."}, "search": ["the learned potential PET-MAD, with D3's dispersion, relaxed 32 placings, and has a work of separation of 1.26 J/m² for this one", "Sb₂Se₃ ends, before relaxing and in one cell of its face, in Se, SbSe at 0.9 Å, SbSe at 2.0 Å, SbSe at 3.0 Å", "ScAuSn ends, before relaxing and in one cell of its face, in ScAuSn, ScAuSn at 2.3 Å"], "other_endings": [], "bonding": "shortest distance across 2.60 Å (Au–Se, the film's atom first); contacts within 1.17 times their covalent radii and 0.7 Å of both atoms' shortest: Au–Se 2.2 per nm² at 2.60–2.75 Å, Sn–Se 2.2 per nm² at 2.62–2.84 Å, Sc–Se 6.5 per nm² at 2.65–2.82 Å, Au–Sb 2.2 per nm² at 2.73–2.88 Å, Sc–Sb 2.2 per nm² at 3.05–3.26 Å, Sn–Sb 1.1 per nm² at 3.06 Å", "structure": {"cell_A": [[7.983, 0.0, 0.0], [0.0, 11.636, 0.0], [0.0, 0.0, 60.48]], "symbols": "Se Sb Se Se Sb Sb Se Se Sb Se Se Sb Se Se Sb Sb Se Se Sb Se Se Sb Se Se Sb Sb Se Se Sb Se Se Sb Se Se Sb Sb Se Se Sb Se Se Sb Se Se Sb Sb Se Se Sb Se Se Sb Se Se Sb Sb Se Se Sb Se Se Sb Se Se Sb Sb Se Se Sb Se Se Sb Se Se Sb Sb Se Se Sb Se Sc Au Sn Sc Au Sn Sc Au Sn Sc Au Sn Sc Au Sn Sc Au Sn Sc Au Sn Sc Au Sn Sc Au Sn Sc Au Sn Sc Au Sn Sc Au Sn Sc Au Sn Sc Au Sn Sc Au Sn Sc Au Sn Sc Au Sn Sc Au Sn Sc Au Sn Sc Au Sn Sc Au Sn Sc Au Sn Sc Au Sn Sc Au Sn Sc Au Sn Sc Au Sn Sc Au Sn Sc Au Sn Sc Au Sn Sc Au Sn", "substrate_atoms": 80, "positions_from_the_learned_potential_A": [[0.99, 2.22, 7.54], [2.99, 0.53, 8.41], [2.99, 5.28, 8.35], [1.0, 10.08, 9.53], [0.99, 4.04, 9.6], [2.99, 7.88, 10.52], [2.99, 1.49, 10.79], [0.99, 6.42, 11.62], [0.99, 11.21, 11.86], [2.99, 9.39, 12.69], [1.0, 3.57, 13.64], [2.99, 5.38, 14.42], [2.99, 0.63, 14.63], [1.0, 7.3, 15.52], [1.0, 2.0, 15.8], [2.99, 9.64, 16.52], [2.99, 4.33, 16.8], [1.0, 11.0, 17.69], [1.0, 6.26, 17.9], [2.99, 8.07, 18.68], [1.0, 2.25, 19.64], [2.99, 0.44, 20.42], [2.99, 5.18, 20.63], [1.0, 10.15, 21.52], [1.0, 3.82, 21.8], [2.99, 7.81, 22.52], [2.99, 1.49, 22.8], [1.0, 6.45, 23.69], [1.0, 11.2, 23.9], [2.99, 9.39, 24.68], [1.04, 3.71, 25.68], [2.99, 5.65, 26.43], [3.06, 0.67, 26.69], [0.97, 7.2, 27.62], [1.01, 2.12, 27.71], [3.13, 10.37, 28.85], [3.15, 4.39, 28.82], [1.46, 11.28, 30.72], [1.05, 5.65, 29.84], [2.92, 8.05, 30.46], [4.99, 2.22, 7.54], [6.98, 0.53, 8.41], [6.98, 5.28, 8.35], [4.99, 10.08, 9.53], [4.98, 4.04, 9.6], [6.98, 7.88, 10.52], [6.98, 1.49, 10.79], [4.99, 6.42, 11.62], [4.98, 11.21, 11.86], [6.99, 9.39, 12.69], [4.99, 3.57, 13.64], [6.99, 5.38, 14.42], [6.99, 0.63, 14.63], [4.99, 7.3, 15.52], [4.99, 2.0, 15.8], [6.99, 9.64, 16.52], [6.99, 4.33, 16.8], [4.99, 11.0, 17.69], [4.99, 6.26, 17.9], [6.99, 8.07, 18.68], [4.99, 2.25, 19.64], [6.99, 0.44, 20.42], [6.99, 5.18, 20.63], [4.99, 10.15, 21.52], [4.99, 3.82, 21.8], [6.99, 7.81, 22.52], [6.99, 1.49, 22.8], [4.99, 6.45, 23.69], [4.99, 11.2, 23.9], [6.99, 9.39, 24.68], [5.01, 3.7, 25.59], [6.97, 5.66, 26.42], [7.15, 0.58, 26.64], [5.06, 7.41, 27.47], [5.17, 2.06, 27.59], [5.63, 11.31, 29.98], [6.95, 4.26, 28.94], [4.49, 1.77, 31.14], [5.04, 6.36, 29.93], [7.24, 8.12, 30.67], [2.47, 3.21, 52.63], [2.46, 0.33, 52.69], [7.74, 5.24, 52.94], [6.39, 3.24, 50.54], [1.02, 4.27, 50.51], [1.01, 1.39, 50.53], [2.39, 3.25, 48.29], [2.38, 0.37, 48.29], [7.68, 5.24, 48.29], [1.06, 7.13, 46.05], [1.05, 4.25, 46.05], [1.03, 1.37, 46.05], [2.39, 3.25, 43.81], [5.04, 4.25, 43.81], [7.68, 5.24, 43.81], [6.38, 3.25, 41.57], [1.05, 4.25, 41.57], [3.69, 5.24, 41.57], [2.39, 3.25, 39.32], [2.38, 0.37, 39.32], [7.68, 5.24, 39.33], [6.38, 3.25, 37.08], [1.05, 4.25, 37.08], [1.03, 1.37, 37.08], [2.39, 3.28, 34.83], [2.36, 0.42, 34.77], [7.69, 5.23, 34.79], [6.25, 3.33, 32.47], [1.04, 4.32, 32.54], [0.87, 1.54, 32.61], [5.13, 7.09, 52.63], [5.12, 4.21, 52.69], [2.42, 9.11, 52.94], [1.07, 7.12, 50.54], [3.68, 8.15, 50.51], [3.67, 5.27, 50.53], [5.05, 7.13, 48.29], [5.04, 4.25, 48.29], [2.36, 9.12, 48.29], [3.72, 11.01, 46.05], [3.71, 8.13, 46.05], [3.69, 5.24, 46.05], [5.05, 7.13, 43.81], [7.7, 8.13, 43.81], [2.36, 9.12, 43.81], [1.06, 7.13, 41.57], [3.71, 8.13, 41.57], [6.35, 9.12, 41.57], [5.05, 7.13, 39.32], [5.04, 4.25, 39.32], [2.36, 9.12, 39.33], [1.06, 7.13, 37.08], [3.71, 8.13, 37.08], [3.69, 5.24, 37.08], [5.1, 7.04, 34.96], [5.06, 4.2, 34.86], [2.33, 9.19, 34.87], [1.05, 7.16, 32.48], [3.73, 8.04, 32.89], [3.74, 5.2, 32.62], [7.79, 10.97, 52.63], [7.78, 8.09, 52.69], [5.08, 1.36, 52.94], [3.73, 10.99, 50.54], [6.35, 0.39, 50.51], [6.33, 9.15, 50.53], [7.71, 11.01, 48.29], [7.7, 8.13, 48.29], [5.02, 1.37, 48.29], [6.38, 3.25, 46.05], [6.37, 0.37, 46.05], [6.35, 9.12, 46.05], [7.71, 11.01, 43.81], [2.38, 0.37, 43.81], [5.02, 1.37, 43.81], [3.72, 11.01, 41.57], [6.37, 0.37, 41.57], [1.03, 1.37, 41.57], [7.71, 11.01, 39.32], [7.7, 8.13, 39.32], [5.02, 1.37, 39.33], [3.72, 11.01, 37.08], [6.37, 0.37, 37.08], [6.35, 9.12, 37.08], [7.75, 11.0, 34.91], [7.73, 8.1, 34.84], [4.97, 1.37, 34.92], [3.56, 11.08, 32.35], [6.37, 0.38, 32.82], [6.18, 9.21, 32.83]], "relaxed_positions_A": [[0.99, 2.22, 7.54], [2.99, 0.53, 8.41], [2.99, 5.28, 8.35], [1.0, 10.08, 9.53], [0.99, 4.04, 9.6], [2.99, 7.88, 10.52], [2.99, 1.49, 10.79], [0.99, 6.42, 11.62], [0.99, 11.21, 11.86], [2.99, 9.39, 12.69], [1.0, 3.57, 13.64], [2.99, 5.38, 14.42], [2.99, 0.63, 14.63], [1.0, 7.3, 15.52], [1.0, 2.0, 15.8], [2.99, 9.64, 16.52], [2.99, 4.33, 16.8], [1.0, 11.0, 17.69], [1.0, 6.26, 17.9], [2.99, 8.07, 18.68], [1.0, 2.25, 19.64], [2.99, 0.44, 20.42], [2.99, 5.18, 20.63], [1.0, 10.15, 21.52], [1.0, 3.82, 21.8], [2.99, 7.81, 22.52], [2.99, 1.49, 22.8], [1.0, 6.45, 23.69], [1.0, 11.2, 23.9], [2.99, 9.39, 24.68], [0.79, 3.74, 25.85], [2.67, 5.61, 26.57], [2.96, 0.58, 26.77], [0.8, 7.31, 27.62], [0.93, 2.01, 27.75], [3.28, 10.16, 29.15], [3.02, 4.28, 28.94], [1.56, 11.21, 30.86], [0.84, 5.31, 30.23], [2.93, 7.91, 30.59], [4.99, 2.22, 7.54], [6.98, 0.53, 8.41], [6.98, 5.28, 8.35], [4.99, 10.08, 9.53], [4.98, 4.04, 9.6], [6.98, 7.88, 10.52], [6.98, 1.49, 10.79], [4.99, 6.42, 11.62], [4.98, 11.21, 11.86], [6.99, 9.39, 12.69], [4.99, 3.57, 13.64], [6.99, 5.38, 14.42], [6.99, 0.63, 14.63], [4.99, 7.3, 15.52], [4.99, 2.0, 15.8], [6.99, 9.64, 16.52], [6.99, 4.33, 16.8], [4.99, 11.0, 17.69], [4.99, 6.26, 17.9], [6.99, 8.07, 18.68], [4.99, 2.25, 19.64], [6.99, 0.44, 20.42], [6.99, 5.18, 20.63], [4.99, 10.15, 21.52], [4.99, 3.82, 21.8], [6.99, 7.81, 22.52], [6.99, 1.49, 22.8], [4.99, 6.45, 23.69], [4.99, 11.2, 23.9], [6.99, 9.39, 24.68], [4.93, 3.77, 25.63], [6.82, 6.33, 26.29], [6.99, 0.5, 26.74], [4.91, 7.52, 27.56], [5.0, 2.16, 27.54], [5.86, 11.21, 30.22], [6.78, 3.81, 29.75], [4.6, 1.61, 31.34], [4.98, 6.07, 30.07], [7.21, 7.97, 30.82], [2.57, 3.21, 52.77], [2.56, 0.33, 52.83], [7.84, 5.23, 53.08], [6.49, 3.23, 50.68], [1.12, 4.27, 50.65], [1.11, 1.38, 50.67], [2.49, 3.25, 48.43], [2.48, 0.37, 48.43], [7.78, 5.24, 48.43], [1.16, 7.13, 46.19], [1.15, 4.25, 46.19], [1.13, 1.36, 46.19], [2.49, 3.25, 43.95], [5.14, 4.25, 43.95], [7.78, 5.24, 43.95], [6.48, 3.25, 41.71], [1.15, 4.25, 41.71], [3.79, 5.24, 41.71], [2.49, 3.25, 39.46], [2.48, 0.37, 39.46], [7.78, 5.24, 39.47], [6.48, 3.25, 37.22], [1.15, 4.25, 37.22], [1.13, 1.36, 37.22], [2.54, 3.28, 34.97], [2.45, 0.41, 34.94], [7.81, 5.23, 34.95], [6.46, 3.39, 32.41], [1.18, 4.32, 32.75], [0.99, 1.55, 32.82], [5.23, 7.09, 52.77], [5.22, 4.21, 52.83], [2.52, 9.11, 53.08], [1.17, 7.11, 50.68], [3.78, 8.14, 50.65], [3.77, 5.26, 50.67], [5.15, 7.13, 48.43], [5.14, 4.25, 48.43], [2.46, 9.12, 48.43], [3.82, 11.01, 46.19], [3.81, 8.12, 46.19], [3.79, 5.24, 46.19], [5.15, 7.13, 43.95], [7.8, 8.12, 43.95], [2.46, 9.12, 43.95], [1.16, 7.13, 41.71], [3.81, 8.12, 41.71], [6.45, 9.12, 41.71], [5.15, 7.13, 39.46], [5.14, 4.25, 39.46], [2.46, 9.12, 39.47], [1.16, 7.13, 37.22], [3.81, 8.12, 37.22], [3.79, 5.24, 37.22], [5.18, 7.05, 35.08], [5.21, 4.19, 34.97], [2.39, 9.18, 35.05], [1.1, 7.2, 32.61], [3.76, 8.08, 33.05], [3.84, 5.25, 32.8], [7.89, 10.97, 52.77], [7.88, 8.08, 52.83], [5.18, 1.35, 53.08], [3.83, 10.99, 50.68], [6.44, 0.39, 50.65], [6.43, 9.14, 50.67], [7.81, 11.01, 48.43], [7.8, 8.12, 48.43], [5.12, 1.36, 48.43], [6.48, 3.25, 46.19], [6.47, 0.37, 46.19], [6.45, 9.12, 46.19], [7.81, 11.01, 43.95], [2.48, 0.37, 43.95], [5.12, 1.36, 43.95], [3.82, 11.01, 41.71], [6.47, 0.37, 41.71], [1.13, 1.36, 41.71], [7.81, 11.01, 39.46], [7.8, 8.12, 39.46], [5.12, 1.36, 39.47], [3.82, 11.01, 37.22], [6.47, 0.37, 37.22], [6.45, 9.12, 37.22], [7.83, 10.99, 35.01], [7.8, 8.12, 34.99], [5.08, 1.36, 35.04], [3.59, 10.98, 32.54], [6.47, 0.36, 32.92], [6.21, 9.16, 32.93]], "largest_force_eV_per_A": 0.175}, "notes_on_the_results": {"known_limit": "The crystals have begun to react or mix, which the values include, where atoms have lost at least half of their shortest bonds to their own crystal and are bonded to the other: 1 Se of Sb₂Se₃ (from Sb to Sc), 1 Sb of Sb₂Se₃ (from Se to Au) and 1 Se of Sb₂Se₃ (from Sb to Au). Our DFT code often warns that a k-mesh, which is shifted off Γ, lacks the crystal's symmetry. For 107 bulk crystals with that warning, the HSE06 gaps were within 0.1 eV of VASP's. Its effect on the slabs is untested.", "warnings": ["In the slab of ScAuSn, the elements' potentials have shifted from the bulk's by amounts that differ by 0.28 eV, and their mean places its edges.", "The joined cell has rearranged, moving an atom of Se in Sb₂Se₃ by 2.8 Å, and another search could end elsewhere."]}, "run_times": ["structure search with the learned potential PET-MAD and D3 (170 atoms): 216 s on 16 vCPUs (Intel Xeon).", "r²SCAN+rVV10 potentials and edges of a bulk crystal in our DFT code, 2 runs (3 to 20 atoms): 4 to 27 s each on 16 vCPUs (AMD EPYC).", "HSE06 band edges of a bulk crystal in our DFT code, 2 runs (3 to 20 atoms): 10 to 43 s each on 16 vCPUs (AMD EPYC).", "r²SCAN+rVV10 relaxation of a slab in our DFT code, 3 runs (80 to 170 atoms): 115 to 1,476 s each on 16 vCPUs (AMD EPYC, Intel Xeon).", "r²SCAN+rVV10 single point of a slab in our DFT code, 3 runs (80 to 170 atoms): 67 to 507 s each on 16 vCPUs (AMD EPYC, Intel Xeon)."]}